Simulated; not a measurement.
{"formula": "Pt5Sb2", "space_group": "C2/c", "property": "orbital make-up of the electronic states", "method": {"name": "r²SCAN, with Löwdin's projections of the states", "program": "our DFT code", "known_error": "In our tests on 61 crystals, our DFT code and VASP agreed within 0.05 eV on a centre and 1 point on a share nine times in ten, but another choice of orbitals often changes a share by 10 to 60% of itself, and typically moves a centre by 0.1 eV, or by 0.3 for an early metal's d and 0.7 for a metal's p."}, "notes": ["Our DFT code projects the states on free atoms' orbitals, made orthogonal by Löwdin's method, and our own script averages over energy, so counts and shares are approximate.", "A shell's centre is the mean energy of the middle 80% of its filled states, over all its element's atoms, and its marks are the means around their 10% and 90% points. Its count includes its share of the bonds, so a formally empty shell has one too.", "Energies are from the Fermi level, and states are counted down to −12 eV, or −17 for Sb 5s and Sb 5p. A shell may have gaps between its marks, so its centre is a mean and needn't be a level. Weight in a distant band can pull a mark far out, and the centre too.", "Densities of states are of both spins, and are converged to about 5%, except beside narrow peaks and in dips. Those at the Fermi level are averaged over about 0.1 eV, so beside a steep edge they take in its tail.", "The rest of the states lies in shells that aren't named, such as most elements' outer s, or in no orbital, as between the atoms. Most metals' empty p shells aren't projected on, so their neighbours' counts and shares take in part of that weight.", "These states are calculated without spin–orbit coupling, which would split Pt 5d and Sb 5p."], "structure": {"cell": {"a": 11.796, "b": 6.125, "c": 7.412, "beta": 104.02}, "sites": [["Pt", "4e", 0, 0.1172, 0.25], ["Pt", "8f", 0.1158, 0.2086, 0.6104], ["Pt", "8f", 0.1243, 0.2236, 0.9814], ["Sb", "8f", 0.167, 0.4201, 0.3156]], "relaxed_in": "r²SCAN", "starting_structure": "a guess, made by putting other elements into another crystal's structure, and relaxing or resizing it with learned potentials"}, "values": {"filled_shells": {"Pt 5d": {"electrons_per_atom": 9.0, "centre_eV": -3.39, "lower_mark_eV": -5.7, "upper_mark_eV": -1.3}, "Sb 5s": {"electrons_per_atom": 1.6, "centre_eV": -10.19, "lower_mark_eV": -11.8, "upper_mark_eV": -3.3}, "Sb 5p": {"electrons_per_atom": 3.1, "centre_eV": -4.58, "lower_mark_eV": -7.0, "upper_mark_eV": -1.1}}, "states_at_the_fermi_level_per_eV_per_atom": 0.46, "mean_states_per_eV_per_atom_in_ranges_from_the_fermi_level": {"−1.5 to 0 eV": 0.68, "−0.3 to 0 eV": 0.49, "0 to 0.3 eV": 0.49, "0 to 1.5 eV": 0.42}, "shares_at_the_fermi_level_percent": {"Pt 5d": 58, "Sb 5p": 23, "Sb 5s": 4, "the rest": 15}, "states_at_the_fermi_level_per_eV_per_atom_of_its_element": {"Pt 5d": 0.37, "Sb 5s": 0.067, "Sb 5p": 0.38}}, "ground_state": {"method": "r²SCAN", "program": "our DFT code", "energy_above_hull_meV_per_atom": 11, "magnetic_order": "none"}, "notes_on_the_results": {"notes": ["Within 1.5 eV of the Fermi level the density of states, per eV and atom and averaged over about 0.1 eV, is highest (1.60) at the lower end of that range. Within 1.5 eV of the Fermi level it is lowest (0.34) at the upper end of that range.", "The remaining notes are on the crystal's structure and ground state.", "The crystal lies 11 meV per atom above another structure of this formula, one built by analogy with a form of Pt₅Ge₂, in space group Cmcm."]}, "run_times": {"this_property": ["Our DFT code, r²SCAN single point with density of states (14 atoms, 245 k-points, 1,296-point k-mesh for the density of states): 97 s on 16 vCPUs (Intel Xeon)."]}}